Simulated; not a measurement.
{"material": "F-43m BP(110) on Pna2₁ CdP₂(100)", "family": "junctions of semiconductors and insulators", "design": {"substrate": "CdP2", "film": "BP", "fit": 1}, "method": "One abrupt interface between two stoichiometric slabs in vacuum, at 0 K, with the film strained to the substrate. Indices are on the axes of each space group's standard setting. Each crystal was relaxed beforehand in r²SCAN+rVV10 in VASP. The learned potential PET-MAD ranked its faces and endings, and with D3 chose the arrangement, and but for magnetic metals and some other magnets set the film's thinning and inner displacements and each slab's far face, which DFT holds as they are. r²SCAN+rVV10 in our DFT code (PAW, 480 eV, dipole correction) relaxed up to 6 Å on each side of the interface, and the same atoms of each slab alone, for up to three pairs of endings. The values are those of the pair with the highest work of separation less the cost of its two cuts, which is the potential's less what the bare slabs gain in DFT. Band edges are those of the unstrained bulk crystals in HSE06, plus any spin–orbit shift from r²SCAN in VASP, lined up by the atoms' potentials in each slab's middle, and followed to the interface along any field there.", "check_against_measurements": {"summary": "The valence offsets were compared with published measurements on 103 pairs, whatever face was measured, and the conduction offsets on 40, many of them derived from measured gaps. They were 0.91 and 0.93 eV off (root mean square). Half of the valence offsets were within 0.38 eV, but 19 missed by over 1 eV, and the worst by 3.9 eV. Sorted afterwards, those with a face that is said to be made neutral by a partly filled plane, or with a warning of a field, did no better than predicting no change, and those with a gap of over 6 eV were about 1.2 eV off. The work and the dipole are unchecked. About a fifth of the library was added after this comparison: most of its magnets, ordered alloys and semimetals, every crystal of over 24 atoms, and those with Pr, Nd or a noble gas.", "properties": {"valence offset": {"bar": "missed, with a mean error in a change of 0.92 eV, against a bar of 0.35 and 1.76 for predicting no change", "least_change_taken_as_resolved": "0.95 eV"}, "conduction offset": {"bar": "missed, with a mean error in a change of 0.70 eV, against a bar of 0.35 and 1.42 for predicting no change", "least_change_taken_as_resolved": "0.95 eV"}}}, "known_limit": "Our DFT code often warns that a k-mesh, which is shifted off Γ, lacks the crystal's symmetry. For 107 bulk crystals with that warning, the HSE06 gaps were within 0.1 eV of VASP's. Its effect on the slabs is untested.", "warnings": ["Nothing tests how far the two crystals would react in time, or whether this interface could be grown. Other faces, endings or oxygen contents can give very different values."], "caution": "Some of these results are doubtful; see the notes after them.", "substrate": {"formula": "CdP2", "space_group": "Pna2_1", "lattice_lengths_A": [9.919, 5.402, 5.17], "face": "(100)", "cells_in_the_ending": 1, "outer_planes_before_relaxing": "Cd, P at 0.3 Å, P₂ at 1.5 Å, P at 2.7 Å", "on_the_relaxed_bare_face": "each element's outermost atom lies at a depth of 0.0 Å for P and 0.3 Å for Cd", "hse06_gap_eV": 2.12, "r2scan_rvv10_gap_without_spin_orbit_coupling_eV": 1.6, "spin_orbit_coupling_included": true, "bare_ionisation_energy_eV": 5.06, "bare_electron_affinity_eV": 2.94}, "film": {"formula": "BP", "space_group": "F-43m", "lattice_lengths_A": [4.527, 4.527, 4.527], "face": "(110)", "cells_in_the_ending": 1, "outer_planes_before_relaxing": "BP, BP at 1.6 Å", "on_the_relaxed_bare_face": "each element's outermost atom lies at a depth of 0.0 Å for P and 0.5 Å for B", "note": "The lattice lengths are the unstrained crystal's, and the bare levels the strained film's.", "hse06_gap_eV": 1.95, "r2scan_rvv10_gap_without_spin_orbit_coupling_eV": 1.38, "spin_orbit_coupling_included": false, "bare_ionisation_energy_eV": 5.94, "bare_electron_affinity_eV": 3.99}, "fit": "6 cells of BP(110) on 3 of CdP₂(100), with [1-1-2] along [010], in 83.8 Å² and 240 atoms; the film is strained by −1.1% and −2.6% in the plane and +0.7% along its normal", "values": {"valence_offset_eV": 0.43, "conduction_offset_eV": 0.26, "work_of_separation_J_per_m2": 0.71, "shortest_distance_across_A": 2.07, "interface_dipole_eV": 1.31, "alignment": "staggered (type II), with the lower conduction edge in CdP₂ and the higher valence edge in BP"}, "standard_errors": {}, "definitions": {"valence_offset_eV": "The film's valence edge less the substrate's.", "conduction_offset_eV": "The film's conduction edge less the substrate's.", "work_of_separation_J_per_m2": "The energy to part the interface into two relaxed slabs, with the film still strained.", "shortest_distance_across_A": "The shortest distance between an atom of the substrate and one of the film.", "interface_dipole_eV": "How far joining raises the film's levels against the substrate's, from where a common vacuum level puts them."}, "search": ["the learned potential PET-MAD, with D3's dispersion, relaxed 32 placings, and has a work of separation of 0.85 J/m² for this one", "CdP₂ ends, before relaxing and in one cell of its face, in Cd, P at 0.3 Å, P₂ at 1.5 Å, P at 2.7 Å", "BP ends, before relaxing and in one cell of its face, in BP, BP at 1.6 Å"], "other_endings": [], "bonding": "shortest distance across 2.07 Å (B–P, the film's atom first); contacts within 1.17 times their covalent radii and 0.7 Å of both atoms' shortest: B–P 2.4 per nm² at 2.07–2.10 Å, B–Cd 2.4 per nm² at 2.25–2.57 Å, P–P 1.2 per nm² at 2.27 Å, P–Cd 3.6 per nm² at 2.46–2.79 Å", "structure": {"cell_A": [[0.0, 5.402, 0.0], [-15.51, 0.0, 0.0], [0.0, 0.0, 53.76]], "symbols": "Cd P P P P Cd Cd P P P P Cd Cd P P P P Cd Cd P P P P Cd Cd P P P P Cd Cd P P P P Cd Cd P P P P Cd Cd P P P P Cd Cd P P P P Cd Cd P P P P Cd Cd P P P P Cd Cd P P P P Cd B P B P B P B P B P B P B P B P B P B P B P B P B P B P B P B P B P B P B P B P B P B P B P B P B P B P B P B P B P B P B P B P B P B P B P B P B P B P B P B P B P B P B P B P B P B P B P B P B P B P B P B P B P B P B P B P B P B P B P B P B P B P B P B P B P B P B P B P B P B P B P B P B P B P B P B P B P B P B P B P B P B P B P B P", "substrate_atoms": 72, "positions_from_the_learned_potential_A": [[-7.55, 0.64, 6.88], [-5.82, 2.5, 6.6], [-6.93, 3.84, 7.89], [-9.63, 1.5, 8.04], [-8.55, 3.02, 9.15], [-10.33, 4.85, 9.49], [-7.75, 2.16, 11.38], [-5.96, 0.32, 11.72], [-6.98, 4.18, 12.84], [-9.57, 1.23, 12.97], [-8.55, 5.08, 14.09], [-10.34, 3.24, 14.42], [-7.75, 0.54, 16.34], [-5.96, 2.38, 16.68], [-6.98, 3.93, 17.8], [-9.57, 1.48, 17.93], [-8.55, 3.02, 19.05], [-10.34, 4.86, 19.38], [-7.69, 2.13, 21.2], [-5.86, 0.38, 21.57], [-7.05, 4.28, 22.49], [-9.54, 1.35, 22.75], [-8.66, 5.01, 23.73], [-10.57, 3.21, 24.3], [-2.38, 0.64, 6.88], [-0.65, 2.5, 6.6], [-1.76, 3.84, 7.89], [-4.46, 1.5, 8.04], [-3.38, 3.02, 9.15], [-5.16, 4.85, 9.49], [-2.58, 2.16, 11.38], [-0.79, 0.32, 11.72], [-1.81, 4.18, 12.84], [-4.4, 1.23, 12.97], [-3.38, 5.08, 14.09], [-5.17, 3.24, 14.42], [-2.58, 0.54, 16.34], [-0.79, 2.38, 16.68], [-1.81, 3.93, 17.8], [-4.4, 1.48, 17.93], [-3.38, 3.02, 19.05], [-5.17, 4.86, 19.38], [-2.45, 2.02, 21.19], [-0.66, 0.2, 21.7], [-1.76, 4.04, 22.71], [-4.2, 1.07, 22.85], [-3.35, 4.78, 23.99], [-5.21, 3.13, 23.76], [-12.72, 0.64, 6.88], [-10.99, 2.5, 6.6], [-12.1, 3.84, 7.89], [-14.8, 1.5, 8.04], [-13.72, 3.02, 9.15], [-15.5, 4.85, 9.49], [-12.92, 2.16, 11.38], [-11.13, 0.32, 11.72], [-12.15, 4.18, 12.84], [-14.74, 1.23, 12.97], [-13.72, 5.08, 14.09], [-15.51, 3.24, 14.42], [-12.92, 0.54, 16.34], [-11.13, 2.38, 16.68], [-12.15, 3.93, 17.8], [-14.74, 1.48, 17.93], [-13.72, 3.02, 19.05], [-15.51, 4.86, 19.38], [-13.01, 2.44, 21.46], [-11.23, 0.46, 21.64], [-12.3, 4.51, 22.97], [-14.8, 1.36, 22.96], [-13.8, 0.04, 24.4], [-1.13, 2.24, 24.49], [-10.41, 2.54, 46.67], [-11.16, 4.21, 47.16], [-10.55, 5.03, 45.4], [-11.21, 1.43, 45.37], [-10.55, 2.33, 43.75], [-11.19, 4.14, 43.77], [-10.55, 5.03, 42.15], [-11.2, 1.44, 42.15], [-10.55, 2.33, 40.54], [-11.2, 4.14, 40.54], [-10.55, 5.03, 38.93], [-11.2, 1.44, 38.93], [-10.55, 2.33, 37.32], [-11.2, 4.14, 37.31], [-10.55, 5.03, 35.7], [-11.2, 1.44, 35.7], [-10.55, 2.33, 34.09], [-11.2, 4.14, 34.09], [-10.55, 5.03, 32.48], [-11.2, 1.44, 32.48], [-10.56, 2.32, 30.87], [-11.2, 4.13, 30.87], [-10.56, 5.01, 29.26], [-11.22, 1.42, 29.27], [-10.6, 2.29, 27.66], [-11.22, 4.11, 27.64], [-10.51, 5.08, 26.16], [-11.22, 1.42, 25.99], [-7.83, 0.74, 46.67], [-8.58, 2.41, 47.16], [-7.97, 3.23, 45.4], [-8.62, 5.03, 45.37], [-7.96, 0.53, 43.75], [-8.61, 2.34, 43.77], [-7.96, 3.23, 42.15], [-8.61, 5.04, 42.15], [-7.96, 0.53, 40.54], [-8.61, 2.34, 40.54], [-7.96, 3.23, 38.93], [-8.61, 5.04, 38.93], [-7.96, 0.53, 37.32], [-8.61, 2.34, 37.31], [-7.96, 3.23, 35.7], [-8.61, 5.04, 35.7], [-7.96, 0.53, 34.09], [-8.61, 2.34, 34.09], [-7.96, 3.23, 32.48], [-8.61, 5.04, 32.48], [-7.97, 0.53, 30.86], [-8.62, 2.34, 30.88], [-7.97, 3.22, 29.28], [-8.62, 5.03, 29.24], [-7.93, 0.55, 27.62], [-8.67, 2.31, 27.67], [-7.91, 3.35, 26.35], [-8.64, 5.01, 26.01], [-2.66, 2.54, 46.67], [-3.41, 4.21, 47.16], [-2.8, 5.03, 45.4], [-3.45, 1.43, 45.37], [-2.79, 2.33, 43.75], [-3.44, 4.14, 43.77], [-2.79, 5.03, 42.15], [-3.44, 1.44, 42.15], [-2.79, 2.33, 40.54], [-3.44, 4.14, 40.54], [-2.79, 5.03, 38.93], [-3.44, 1.44, 38.93], [-2.79, 2.33, 37.32], [-3.44, 4.14, 37.31], [-2.79, 5.03, 35.7], [-3.44, 1.44, 35.7], [-2.79, 2.33, 34.09], [-3.44, 4.14, 34.09], [-2.79, 5.03, 32.48], [-3.44, 1.44, 32.48], [-2.79, 2.35, 30.88], [-3.44, 4.16, 30.85], [-2.79, 5.07, 29.23], [-3.43, 1.48, 29.27], [-2.76, 2.4, 27.69], [-3.41, 4.2, 27.57], [-2.76, 5.17, 25.94], [-3.35, 1.59, 26.04], [-5.24, 4.34, 46.67], [-5.99, 0.61, 47.16], [-5.38, 1.43, 45.4], [-6.04, 3.23, 45.37], [-5.38, 4.13, 43.75], [-6.02, 0.54, 43.77], [-5.38, 1.43, 42.15], [-6.03, 3.24, 42.15], [-5.38, 4.13, 40.54], [-6.03, 0.54, 40.54], [-5.38, 1.43, 38.93], [-6.03, 3.24, 38.93], [-5.38, 4.13, 37.32], [-6.03, 0.54, 37.31], [-5.38, 1.43, 35.7], [-6.03, 3.24, 35.7], [-5.38, 4.13, 34.09], [-6.03, 0.54, 34.09], [-5.38, 1.43, 32.48], [-6.03, 3.24, 32.48], [-5.38, 4.14, 30.88], [-6.03, 0.54, 30.88], [-5.36, 1.44, 29.29], [-6.02, 3.25, 29.27], [-5.33, 4.15, 27.68], [-6.01, 0.53, 27.65], [-5.21, 1.62, 26.37], [-6.08, 3.24, 26.08], [-0.07, 0.74, 46.67], [-0.82, 2.41, 47.16], [-0.21, 3.23, 45.4], [-0.87, 5.03, 45.37], [-0.21, 0.53, 43.75], [-0.85, 2.34, 43.77], [-0.21, 3.23, 42.15], [-0.86, 5.04, 42.15], [-0.21, 0.53, 40.54], [-0.86, 2.34, 40.54], [-0.21, 3.23, 38.93], [-0.86, 5.04, 38.93], [-0.21, 0.53, 37.32], [-0.86, 2.34, 37.31], [-0.21, 3.23, 35.7], [-0.86, 5.04, 35.7], [-0.21, 0.53, 34.09], [-0.86, 2.34, 34.09], [-0.21, 3.23, 32.48], [-0.86, 5.04, 32.48], [-0.21, 0.53, 30.88], [-0.85, 2.35, 30.88], [-0.2, 3.25, 29.3], [-0.85, 5.06, 29.26], [-0.21, 0.56, 27.66], [-0.84, 2.38, 27.69], [-0.17, 3.35, 26.21], [-0.81, 5.13, 25.99], [-13.0, 4.34, 46.67], [-13.75, 0.61, 47.16], [-13.14, 1.43, 45.4], [-13.79, 3.23, 45.37], [-13.13, 4.13, 43.75], [-13.78, 0.54, 43.77], [-13.13, 1.43, 42.15], [-13.78, 3.24, 42.15], [-13.13, 4.13, 40.54], [-13.78, 0.54, 40.54], [-13.13, 1.43, 38.93], [-13.78, 3.24, 38.93], [-13.13, 4.13, 37.32], [-13.78, 0.54, 37.31], [-13.13, 1.43, 35.7], [-13.78, 3.24, 35.7], [-13.13, 4.13, 34.09], [-13.78, 0.54, 34.09], [-13.13, 1.43, 32.48], [-13.78, 3.24, 32.48], [-13.13, 4.12, 30.86], [-13.79, 0.54, 30.86], [-13.15, 1.41, 29.23], [-13.78, 3.23, 29.25], [-13.15, 4.09, 27.6], [-13.79, 0.51, 27.6], [-13.16, 1.32, 25.92], [-13.82, 3.2, 25.96]], "relaxed_positions_A": [[-7.55, 0.64, 6.88], [-5.82, 2.5, 6.6], [-6.93, 3.84, 7.89], [-9.63, 1.5, 8.04], [-8.55, 3.02, 9.15], [-10.33, 4.85, 9.49], [-7.75, 2.16, 11.38], [-5.96, 0.32, 11.72], [-6.98, 4.18, 12.84], [-9.57, 1.23, 12.97], [-8.55, 5.08, 14.09], [-10.34, 3.24, 14.42], [-7.75, 0.54, 16.34], [-5.96, 2.38, 16.68], [-6.98, 3.93, 17.8], [-9.57, 1.48, 17.93], [-8.55, 3.02, 19.05], [-10.34, 4.86, 19.38], [-7.73, 2.14, 21.24], [-5.85, 0.42, 21.57], [-7.07, 4.32, 22.51], [-9.59, 1.36, 22.8], [-8.69, 5.03, 23.79], [-10.63, 3.26, 24.36], [-2.38, 0.64, 6.88], [-0.65, 2.5, 6.6], [-1.76, 3.84, 7.89], [-4.46, 1.5, 8.04], [-3.38, 3.02, 9.15], [-5.16, 4.85, 9.49], [-2.58, 2.16, 11.38], [-0.79, 0.32, 11.72], [-1.81, 4.18, 12.84], [-4.4, 1.23, 12.97], [-3.38, 5.08, 14.09], [-5.17, 3.24, 14.42], [-2.58, 0.54, 16.34], [-0.79, 2.38, 16.68], [-1.81, 3.93, 17.8], [-4.4, 1.48, 17.93], [-3.38, 3.02, 19.05], [-5.17, 4.86, 19.38], [-2.47, 1.99, 21.19], [-0.66, 0.2, 21.69], [-1.82, 4.06, 22.67], [-4.24, 1.11, 22.9], [-3.34, 4.81, 24.01], [-5.24, 3.2, 23.79], [-12.72, 0.64, 6.88], [-10.99, 2.5, 6.6], [-12.1, 3.84, 7.89], [-14.8, 1.5, 8.04], [-13.72, 3.02, 9.15], [-15.5, 4.85, 9.49], [-12.92, 2.16, 11.38], [-11.13, 0.32, 11.72], [-12.15, 4.18, 12.84], [-14.74, 1.23, 12.97], [-13.72, 5.08, 14.09], [-15.51, 3.24, 14.42], [-12.92, 0.54, 16.34], [-11.13, 2.38, 16.68], [-12.15, 3.93, 17.8], [-14.74, 1.48, 17.93], [-13.72, 3.02, 19.05], [-15.51, 4.86, 19.38], [-13.05, 2.43, 21.46], [-11.24, 0.47, 21.63], [-12.34, 4.51, 22.94], [-14.83, 1.36, 22.97], [-13.81, 0.04, 24.43], [-1.13, 2.32, 24.49], [-10.4, 2.53, 46.71], [-11.15, 4.2, 47.2], [-10.54, 5.02, 45.45], [-11.2, 1.42, 45.41], [-10.54, 2.32, 43.79], [-11.19, 4.14, 43.81], [-10.54, 5.03, 42.19], [-11.19, 1.44, 42.19], [-10.54, 2.32, 40.58], [-11.19, 4.14, 40.58], [-10.54, 5.03, 38.97], [-11.19, 1.44, 38.97], [-10.54, 2.32, 37.36], [-11.19, 4.14, 37.36], [-10.54, 5.03, 35.74], [-11.19, 1.44, 35.74], [-10.54, 2.32, 34.13], [-11.19, 4.14, 34.13], [-10.54, 5.03, 32.52], [-11.19, 1.44, 32.52], [-10.55, 2.32, 30.91], [-11.19, 4.13, 30.91], [-10.55, 5.01, 29.3], [-11.21, 1.42, 29.31], [-10.59, 2.3, 27.71], [-11.21, 4.12, 27.68], [-10.52, 5.06, 26.18], [-11.22, 1.42, 26.06], [-7.82, 0.73, 46.71], [-8.57, 2.4, 47.2], [-7.96, 3.22, 45.45], [-8.61, 5.02, 45.41], [-7.96, 0.52, 43.79], [-8.6, 2.34, 43.81], [-7.96, 3.22, 42.19], [-8.6, 5.04, 42.19], [-7.96, 0.52, 40.58], [-8.6, 2.34, 40.58], [-7.96, 3.22, 38.97], [-8.6, 5.04, 38.97], [-7.96, 0.52, 37.36], [-8.6, 2.34, 37.36], [-7.96, 3.22, 35.74], [-8.6, 5.04, 35.74], [-7.96, 0.52, 34.13], [-8.6, 2.34, 34.13], [-7.96, 3.22, 32.52], [-8.6, 5.04, 32.52], [-7.96, 0.52, 30.9], [-8.61, 2.33, 30.92], [-7.96, 3.21, 29.31], [-8.61, 5.02, 29.27], [-7.93, 0.54, 27.66], [-8.66, 2.31, 27.71], [-7.91, 3.31, 26.33], [-8.64, 5.01, 26.06], [-2.65, 2.53, 46.71], [-3.4, 4.2, 47.2], [-2.79, 5.02, 45.45], [-3.44, 1.42, 45.41], [-2.79, 2.32, 43.79], [-3.43, 4.14, 43.81], [-2.79, 5.03, 42.19], [-3.43, 1.44, 42.19], [-2.79, 2.32, 40.58], [-3.43, 4.14, 40.58], [-2.79, 5.03, 38.97], [-3.43, 1.44, 38.97], [-2.79, 2.32, 37.36], [-3.43, 4.14, 37.36], [-2.79, 5.03, 35.74], [-3.43, 1.44, 35.74], [-2.79, 2.32, 34.13], [-3.43, 4.14, 34.13], [-2.79, 5.03, 32.52], [-3.43, 1.44, 32.52], [-2.78, 2.34, 30.92], [-3.43, 4.15, 30.88], [-2.78, 5.06, 29.26], [-3.42, 1.47, 29.3], [-2.76, 2.39, 27.73], [-3.4, 4.19, 27.6], [-2.75, 5.16, 25.96], [-3.33, 1.59, 26.04], [-5.23, 4.34, 46.71], [-5.98, 0.6, 47.2], [-5.37, 1.42, 45.45], [-6.03, 3.22, 45.41], [-5.37, 4.13, 43.79], [-6.02, 0.54, 43.81], [-5.37, 1.42, 42.19], [-6.02, 3.24, 42.19], [-5.37, 4.12, 40.58], [-6.02, 0.54, 40.58], [-5.37, 1.42, 38.97], [-6.02, 3.24, 38.97], [-5.37, 4.12, 37.36], [-6.02, 0.54, 37.36], [-5.37, 1.42, 35.74], [-6.02, 3.24, 35.74], [-5.37, 4.12, 34.13], [-6.02, 0.54, 34.13], [-5.37, 1.42, 32.52], [-6.02, 3.24, 32.52], [-5.37, 4.13, 30.91], [-6.02, 0.53, 30.91], [-5.36, 1.43, 29.32], [-6.01, 3.23, 29.3], [-5.32, 4.14, 27.71], [-6.0, 0.52, 27.7], [-5.19, 1.62, 26.42], [-6.07, 3.23, 26.11], [-0.06, 0.73, 46.71], [-0.81, 2.4, 47.2], [-0.2, 3.22, 45.45], [-0.86, 5.02, 45.41], [-0.2, 0.52, 43.79], [-0.85, 2.34, 43.81], [-0.2, 3.22, 42.19], [-0.85, 5.04, 42.19], [-0.2, 0.52, 40.58], [-0.85, 2.34, 40.58], [-0.2, 3.22, 38.97], [-0.85, 5.04, 38.97], [-0.2, 0.52, 37.36], [-0.85, 2.34, 37.36], [-0.2, 3.22, 35.74], [-0.85, 5.04, 35.74], [-0.2, 0.52, 34.13], [-0.85, 2.34, 34.13], [-0.2, 3.22, 32.52], [-0.85, 5.04, 32.52], [-0.2, 0.53, 30.91], [-0.84, 2.35, 30.92], [-0.19, 3.25, 29.33], [-0.84, 5.06, 29.29], [-0.2, 0.57, 27.69], [-0.83, 2.37, 27.72], [-0.16, 3.35, 26.24], [-0.79, 5.12, 26.04], [-12.99, 4.34, 46.71], [-13.74, 0.6, 47.2], [-13.13, 1.42, 45.45], [-13.78, 3.22, 45.41], [-13.13, 4.13, 43.79], [-13.77, 0.54, 43.81], [-13.13, 1.42, 42.19], [-13.77, 3.24, 42.19], [-13.13, 4.12, 40.58], [-13.77, 0.54, 40.58], [-13.13, 1.42, 38.97], [-13.77, 3.24, 38.97], [-13.13, 4.12, 37.36], [-13.77, 0.54, 37.36], [-13.13, 1.42, 35.74], [-13.77, 3.24, 35.74], [-13.13, 4.12, 34.13], [-13.77, 0.54, 34.13], [-13.13, 1.42, 32.52], [-13.77, 3.24, 32.52], [-13.12, 4.12, 30.9], [-13.78, 0.53, 30.9], [-13.14, 1.41, 29.27], [-13.77, 3.23, 29.28], [-13.13, 4.1, 27.65], [-13.78, 0.52, 27.64], [-13.15, 1.33, 25.94], [-13.82, 3.2, 26.02]], "largest_force_eV_per_A": 0.079}, "notes_on_the_results": {"warnings": ["The joined cell has next to no gap in r²SCAN, so the offsets depend on how the states there are filled.", "The joined cell has rearranged, moving an atom of Cd in CdP₂ by 1.5 Å, and another search could end elsewhere."]}, "run_times": ["structure search with the learned potential PET-MAD and D3 (240 atoms): 531 s on 16 vCPUs (Intel Xeon).", "r²SCAN+rVV10 potentials and edges of a bulk crystal in our DFT code, 2 runs (2 to 12 atoms): 6 to 7 s each on 16 vCPUs (AMD EPYC, Intel Xeon).", "HSE06 band edges of a bulk crystal in our DFT code, 2 runs (2 to 12 atoms): 7 to 13 s each on 16 vCPUs (AMD EPYC, Intel Xeon).", "r²SCAN+rVV10 relaxation of a slab in our DFT code, 3 runs (72 to 240 atoms): 71 to 1,256 s each on 16 vCPUs (AMD EPYC, Intel Xeon).", "r²SCAN+rVV10 single point of a slab in our DFT code, 3 runs (72 to 240 atoms): 33 to 274 s each on 16 vCPUs (AMD EPYC, Intel Xeon)."]}